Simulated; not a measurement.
{"formula": "RaVSeS2", "space_group": "Amm2", "property": "magnetic ground state among collinear orders", "method": {"name": "r²SCAN+rVV10", "program": "dft", "known_error": "On metals of V to Ni other than oxides and halides in our tests, it told rightly whether a magnet has a net moment or is an antiferromagnet in 82 of 96, made strong magnets' net moments 14% too large on average, and gave moments to 13 of 22 that have no magnetic order."}, "notes": ["The moments are spins alone, and a site's is that within a sphere whose radius is about 0.4 of its atom's shortest bond.", "A label such as S1 counts that element's sites, in the structure's order.", "The values with spin–orbit coupling rest on a further run, with no atom moved and the spins started along c. All the others leave it out.", "The polarisation is averaged over about 0.1 eV.", "Moments that are too large can reverse the polarisation's sign, as they do in iron.", "Nearly all the compounds of Ra from which the hull is built are copies of like elements' compounds, so a missing competing phase is likelier than usual.", "In our tests, without rVV10, r²SCAN made most magnetic metals' net moments too large, a few by over half. A weak moment can be several times too large, and even a large one may not be real.", "Without a U, r²SCAN+rVV10 can turn an insulating sulfide or selenide with moments into a metal, as r²SCAN did GaV₄S₈ in our tests, though most such metals had no gap in HSE06 either."], "caution": "Some of these results are doubtful; see the notes after them.", "structure": {"cell": {"a": 5.857, "b": 6.848, "c": 11.93}, "sites": [["Ra", "2a", 0, 0, 0], ["Ra", "2b", 0.5, 0, 0.3323], ["V", "4c", 0.2554, 0, 0.6591], ["Se", "4d", 0, 0.2477, 0.2517], ["S", "2a", 0, 0, 0.5086], ["S", "2b", 0.5, 0, 0.8196], ["S", "4e", 0.5, 0.2403, 0.5817]], "relaxed_in": "r²SCAN+rVV10", "starting_structure": "a guess, made by putting other elements into another crystal's structure, with its cell estimated from like compounds, by learned potentials and a fit to DFT's volumes"}, "values": {"magnetic_order": "ferromagnetic", "kind_of_order_is_decided_in_this_method": true, "net_moment_μB_per_formula_unit": 1.01, "magnetisation_T": 0.098, "site_moments_μB": {"V": 1.21, "Se": -0.12, "S1": -0.1, "S2": -0.11, "S3": -0.09}, "spin_polarisation_at_fermi_level_percent": 93, "with_spin_orbit": {"sizes_of_spin_moments_μB": {"V": 1.23}, "net_spin_moment_μB_per_formula_unit": 1.02}, "without_it_on_the_same_k_points": {"sizes_of_spin_moments_μB": {"V": 1.23}, "net_spin_moment_μB_per_formula_unit": 1.01}, "list_of_orders": [{"order": "parallel spins", "energy_meV_per_magnetic_atom": 0}, {"order": "spins opposed in none of the V–V pairs at 2.86 Å, none at 2.99 Å, none at 6.85 Å and all at 6.88 Å", "energy_meV_per_magnetic_atom": 8.9}, {"order": "spins opposed in none of the V–V pairs at 2.86 Å, none at 2.99 Å, half at 6.85 Å and 3/4 at 6.88 Å", "energy_meV_per_magnetic_atom": 17.1}, {"order": "spins opposed in none of the V–V pairs at 2.86 Å, none at 2.99 Å, all at 6.85 Å and half at 6.88 Å", "energy_meV_per_magnetic_atom": 17.3}, {"order": "spins opposed in all of the V–V pairs at 2.86 Å, none at 2.99 Å, none at 6.85 Å and all at 6.88 Å", "energy_meV_per_magnetic_atom": 99}]}, "ground_state": {"method": "r²SCAN+rVV10", "program": "dft", "energy_above_hull_meV_per_atom": 25}, "notes_on_the_results": {"notes": ["By their coarse meshes of k-points, the list's energies can be several meV off.", "This is the lowest state found from 14 collinear starts. The list's distances and energies, per V, are from rougher runs with fewer k-points, on the structure relaxed from parallel spins. With the full k-points, and relaxed only where that promised a gain, the best other state lies 10.5 meV per V higher. The list leaves out further states, from +73 up."]}}